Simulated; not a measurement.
{"property": "local vibrational modes of a defect", "host": "polar orthorhombic HfO₂", "formula": "HfO2", "defect": "C on a site of O paired with Zr on a site of Hf", "symbol": "C_O–Zr_Hf", "charge": "+1", "space_group_of_the_host": "Pca2_1", "series": ["Local modes of C on a site of O paired with another defect, in polar orthorhombic HfO₂", "Local modes of C_O–Zr_Hf in polar orthorhombic HfO₂, by charge", "Local modes of C_O–Zr_Hf(+1) across hosts"], "method": "Every value is calculated by DFT, and not measured, in the plane-wave PAW program VASP 6.6.1, and is in the meta-GGA r²SCAN unless it's under another method's name. The cell has 96 sites, on the lattice of r²SCAN in our DFT code, with one mean-value k-point, a cutoff of 500 eV and the PAW files C_GW_new, Hf_sv_GW, O_GW_new and Zr_sv_GW. Its charge has a uniform background, and its forces no correction for that. Each run began with a rough one in PBEsol, from neutral atoms, whose mismatch in charge can set off a BRMIX warning there. The form and spin that it starts from were the lowest at this charge in HSE06, in a search of many sites, shapes and spins in our DFT code, on an earlier build, in which this charge is stable for some Fermi levels. That leaves out states whose carrier spreads into the host's bands. Such a search misses a lower form in about 4% of cases. r²SCAN relaxed that start, and moved the light atom (C#1) by ±0.02 Å along three axes. The other force constants began as the perfect supercell's in r²SCAN, with guessed springs for new bonds. Those that a local mode needs were then calculated, by further moves along it, until at least 95% of it lay along calculated moves. That analysis is by our own code. To compare methods, the screened hybrid HSE06 and the GGAs PBEsol and RPBE were each set to relax the defect in that cell, and to move it there along the highest of those modes, up to three (only the highest of a degenerate set), allowing for a small change in their shape. All keep that one lattice. Each method's own would change its values. There is no dispersion term, spin–orbit coupling, temperature or zero-point expansion of the lattice.", "lab_check": "For modes of heavier atoms, r²SCAN passed a check against 45 measured lines in semiconductors, with none in an oxide. It found no mode for one. Its harmonic values of the rest were 2.0% off on average and 9% at worst, and its changes between defects in one host were 8% off, with the right sign in 269 of the 270 that were over 3%. HSE06 was about 2% off, and PBEsol and RPBE 3 to 4% too low. Over both H and heavier atoms, 45 isotope shifts were 4.6% off. Most of the measured lines were read in abstracts, reviews and tables, and no mode in a gap of the host's bands was among them.", "known_error": "In 95 defects in oxides, nitrides and other crystals with wide gaps, a cell of about twice this size changed local modes by 0.5% on average and 2.6% at most, but for one that relaxed otherwise. A 2×2×2 k-mesh changed those of about 120 defects by 0.2% on average and 3% at most. Harder PAW files at 950 eV changed 115 defects' modes by 0.5% on average and 7% at most. Moving every atom changed three defects' by at most 0.2%. A mode near a band's edge can count as local in one cell and not in another, and one can be missed if it's weakly localised, above all in a gap, or if it lies mostly on a displaced neighbour. Under 1,000 cm⁻¹ HSE06's values, which come from its forces, are now and then rough. ", "definitions": "A local mode here lies outside the perfect crystal's phonon bands (over 1% above their top, or in a gap and 2.5% clear of them), and has at least 30% of its kinetic energy on the light atoms and their neighbours. The defect's other atoms may have modes of their own, which are given apart, and only where they were calculated and lie over 2% above the bands. The point group is that of the atoms within about 3 Å of the defect, to 0.05 Å. Modes that it makes degenerate are given as one, at their mean, since the cell's shape and its k-points can split them, and can lower the point group too. Wavenumbers are harmonic unless they're called anharmonic, and are for each element's commonest isotope. Whether a mode shows in infrared absorption or Raman scattering isn't calculated. A light atom's force constants and own wavenumbers are with every other atom held, along its three principal axes, and aren't lines of a spectrum. Its quartiles are those of the wavenumbers among which its kinetic energy along that axis is shared once all atoms move. Inside the host's bands these are rough, since they rest mostly on the perfect crystal's force constants, and are no sharp lines. A small v is a vacancy.", "notes": ["In the search this charge was stable over less than 0.15 eV of Fermi levels in HSE06, so it may not occur in equilibrium."], "structure_in_r²SCAN": {"shape": "One Zr lies 0.30 Å from a 7-fold site of Hf, with 7 O at 1.98 to 2.82 Å and 1 C at 2.24 Å. One C lies 0.47 Å from a 4-fold site of O, with 1 O at 1.45 Å, 3 Hf at 2.21 to 2.53 Å and 1 Zr at 2.24 Å. Those two atoms are 2.24 Å apart.", "point_group": "C1", "atoms_Å": {"C#1": "0.000 0.000 0.000", "O#2": "0.067 -0.005 1.447", "Hf#3": "1.802 -1.044 0.754", "Zr#4": "-1.267 1.630 0.875", "Hf#5": "-1.398 -0.891 -1.672", "Hf#6": "1.239 1.494 -1.624"}, "largest_force_left_eV/Å": 0.009}, "electrons_in_r²SCAN": {"net_spin_μB": 1, "moments_in_the_atoms'_spheres_μB": {"C#1": 0.4, "O#2": 0.08, "Hf#5": 0.09}, "least_gap_within_one_spin_at_the_k_point_eV": 2.17, "energies_of_other_net_spins_above_it_unrelaxed_eV": {"3 μB": 3.53}}, "top_of_the_host's_phonon_bands_in_r²SCAN": "786 cm⁻¹, from the force constants of a perfect cell of 144 sites. Those lack the long-range field of the longest longitudinal optical waves, which may lie higher, or in a gap. Without that field a gap among the optical bands can also close, and a mode in it then isn't listed.", "local_modes": [{"r²SCAN_wavenumber_cm⁻¹": 927, "degeneracy": 1, "lies": "18% above the host's phonon bands", "motion": "It mainly stretches O#2–C#1.", "shares_of_its_kinetic_energy": {"C#1": 0.63, "O#2": 0.35}, "moves_for_a_longest_of_1": {"C#1": "-0.18 -0.02 -0.98", "O#2": "-0.01 0.00 0.65"}, "changes_of_bonds_with_those_moves": {"C#1–O#2": 1.64, "C#1–Hf#3": 0.48, "C#1–Zr#4": 0.31, "C#1–Hf#5": -0.82, "C#1–Hf#6": -0.54}, "isotopes_in_r²SCAN": [{"change": "¹³C in place of ¹²C at C#1", "wavenumber_cm⁻¹": 905, "shift_cm⁻¹": -22.7}, {"change": "¹⁸O in place of ¹⁶O at O#2", "wavenumber_cm⁻¹": 909, "shift_cm⁻¹": -18.1}], "by_method_cm⁻¹": {"r²SCAN": 927, "HSE06": 1007, "PBEsol": 961, "RPBE": 916}, "methods'_range_as_%_of_their_mean": 9.6}], "light_atoms_in_r²SCAN": [{"atom": "C#1", "neighbours_Å": {"O#2": 1.448, "Hf#3": 2.215, "Zr#4": 2.242, "Hf#5": 2.354, "Hf#6": 2.531}, "principal_axes": [{"axis": "0.28 0.00 0.96", "force_constant_eV/Å²": 26.0, "own_wavenumber_cm⁻¹": 768, "quartiles_cm⁻¹": [320, 930, 930]}, {"axis": "-0.78 0.58 0.23", "force_constant_eV/Å²": 17.2, "own_wavenumber_cm⁻¹": 624, "quartiles_cm⁻¹": [600, 630, 700]}, {"axis": "0.56 0.81 -0.17", "force_constant_eV/Å²": 10.3, "own_wavenumber_cm⁻¹": 484, "quartiles_cm⁻¹": [370, 490, 550]}]}], "bonds_by_method_Å": {"C#1–O#2": {"r²SCAN": 1.448, "HSE06": 1.424, "PBEsol": 1.43, "RPBE": 1.452}}, "host_crystal": {"primitive_cell_Å": ["0.0000 5.0301 0.0000", "0.0000 0.0000 5.0588", "5.2461 0.0000 0.0000"], "supercell_matrices": {"96 sites": [[0, 0, 2], [1, 2, 0], [-2, 0, 1]]}}, "run_times": ["r²SCAN relaxation, force constants and local modes, in VASP, in the small cell (96 atoms): 3,057 s on 32 vCPUs (Intel Xeon).", "HSE06 relaxation and displacements, in VASP, in the small cell (96 atoms): 11,720 s on 32 vCPUs (AMD EPYC).", "PBEsol relaxation and displacements, in VASP, in the small cell (96 atoms): 695 s on 32 vCPUs (Intel Xeon).", "RPBE relaxation and displacements, in VASP, in the small cell (96 atoms): 1,406 s on 32 vCPUs (Intel Xeon).", "r²SCAN single point at another spin, in VASP, in the small cell (96 atoms): 311 s on 32 vCPUs (AMD EPYC)."]}